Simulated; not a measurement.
{"formula": "Ta4VRu3", "space_group": "P4/mmm", "property": "Bader charges", "method": {"name": "r²SCAN, with Bader's analysis of the density", "program": "our DFT code", "known_error": "In our tests on over 100 crystals, our DFT code's and VASP's mean charges of an element differed by 0.01 e in the median, and by about 0.3 e at most, in perchlorates, where our DFT code's match a calculation with all the electrons."}, "notes": ["Sites are numbered by element in the order of the structure's list, and are given only where an element's atoms differ by 0.05 e or more.", "A Bader charge is not an oxidation state: in a salt it's usually smaller, and in an alloy it also counts how the atoms share the space.", "Our own script averages the atoms' charges, and gives any maximum of the density on a bond between two like atoms of a non-metal or metalloid to those atoms.", "Electrons between the atoms, as in an electride, count as an atom's unless the density has a maximum there.", "The values leave out spin–orbit coupling."], "caution": "The crystal's structure or ground state is in some doubt; see the notes after the results.", "structure": {"cell": {"a": 4.445, "c": 6.307}, "sites": [["Ta", "4i", 0, 0.5, 0.2447], ["V", "1a", 0, 0, 0], ["Ru", "1b", 0, 0, 0.5], ["Ru", "1c", 0.5, 0.5, 0], ["Ru", "1d", 0.5, 0.5, 0.5]], "relaxed_in": "r²SCAN", "starting_structure": "a guess, made by putting other elements into another crystal's structure, and relaxing or resizing it with learned potentials"}, "values": {"mean_charges_e": {"Ta": 0.91, "V": 0.37, "Ru": -1.34}, "charges_of_unlike_sites_e": {"Ru1": -1.28, "Ru2": -1.53, "Ru3": -1.21}, "mean_basin_volumes_Å3": {"Ta": 14.4, "V": 11.5, "Ru": 18.5}}, "ground_state": {"method": "r²SCAN", "program": "our DFT code", "energy_above_hull_meV_per_atom": 5, "magnetic_order": "none"}, "notes_on_the_results": {"notes": ["The remaining notes are on the crystal's structure and ground state.", "Learned potentials relaxed some other structures of this formula and put them higher, and DFT didn't calculate them, so one may still be lower."]}, "run_times": {"this_property": ["Our DFT code, r²SCAN single point with Bader charges (8 atoms, 720 k-points): 46 s on 4 vCPUs (AMD EPYC)."]}}